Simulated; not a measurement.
{"series": "Diffusion of Pd in place of Co, with one Co vacancy, along grain boundaries of CoAl (CsCl type)", "what_changes": "the boundary", "about": "These values are gathered from the members' own records, and the series may have further members that aren't given here. A pair of members is compared in the methods that have both. The methods disagree on it if two put it in opposite orders, each by more than any stated margin, and it's otherwise too close to tell if one is within that margin. Signs are counted likewise. A percentage is null where the mean size is within the margin. Agreement between methods doesn't show that they're right.", "quantities": [{"quantity": "migration barrier in the easiest direction, in eV", "methods_and_checks": ["Each migration barrier counts from the lowest state in its own cell, so a boundary that binds the mover can have a higher one than the crystal and still carry more. A migration barrier leaves out the cost of forming the defect. Antisites weren't sought beside a guest, while one of the host's own defects stands for any small group that was found with that atom less or more. Too few measurements could be compared to pass or fail our migration barriers in conducting compounds. The mean error of r²SCAN was 1.56 eV for 3 loosely measured activation energies of guests in films of TiN (205% of their size, with all of ours too high). Such measurements disagree widely, and a film may have open gaps between its grains."], "members": [{"member": "Σ3 (112)[1-10] symmetric tilt boundary"}, {"member": "Σ5 (310)[001] symmetric tilt boundary"}]}, {"quantity": "segregation energy of the lowest state, in eV (negative where it's bound)", "methods_and_checks": ["Each migration barrier counts from the lowest state in its own cell, so a boundary that binds the mover can have a higher one than the crystal and still carry more. A migration barrier leaves out the cost of forming the defect. Antisites weren't sought beside a guest, while one of the host's own defects stands for any small group that was found with that atom less or more. Too few measurements could be compared to pass or fail our migration barriers in conducting compounds. The mean error of r²SCAN was 1.56 eV for 3 loosely measured activation energies of guests in films of TiN (205% of their size, with all of ours too high). Such measurements disagree widely, and a film may have open gaps between its grains. "], "members": [{"member": "Σ3 (112)[1-10] symmetric tilt boundary"}, {"member": "Σ5 (310)[001] symmetric tilt boundary"}]}, {"quantity": "migration barrier in the easiest direction less the perfect crystal's, in eV", "methods_and_checks": ["Each migration barrier counts from the lowest state in its own cell, so a boundary that binds the mover can have a higher one than the crystal and still carry more. A migration barrier leaves out the cost of forming the defect. Antisites weren't sought beside a guest, while one of the host's own defects stands for any small group that was found with that atom less or more. Too few measurements could be compared to pass or fail our migration barriers in conducting compounds. The mean error of r²SCAN was 1.56 eV for 3 loosely measured activation energies of guests in films of TiN (205% of their size, with all of ours too high). Such measurements disagree widely, and a film may have open gaps between its grains."], "members": [{"member": "Σ3 (112)[1-10] symmetric tilt boundary"}, {"member": "Σ5 (310)[001] symmetric tilt boundary"}]}, {"quantity": "activation energy of that mover's dilute flux in the easiest direction less the perfect crystal's, in eV (with the segregation energy counted)", "methods_and_checks": ["Each migration barrier counts from the lowest state in its own cell, so a boundary that binds the mover can have a higher one than the crystal and still carry more. A migration barrier leaves out the cost of forming the defect. Antisites weren't sought beside a guest, while one of the host's own defects stands for any small group that was found with that atom less or more. Too few measurements could be compared to pass or fail our migration barriers in conducting compounds. The mean error of r²SCAN was 1.56 eV for 3 loosely measured activation energies of guests in films of TiN (205% of their size, with all of ours too high). Such measurements disagree widely, and a film may have open gaps between its grains. "], "members": [{"member": "Σ3 (112)[1-10] symmetric tilt boundary"}, {"member": "Σ5 (310)[001] symmetric tilt boundary"}]}]}